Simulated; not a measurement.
{"formula": "Cs5V2S6", "space_group": "C2/c", "property": "a calculation that gave no result", "of": {"calculation": "a fit to the energies of spin orders", "settings": {"transition": "Néel"}}, "method": {"name": "a fit to the energies of spin orders, for the crystal as relaxed in r²SCAN+rVV10", "program": "The DFT code for the ground state"}, "notes": ["The remaining notes are on the crystal's structure and ground state.", "Without a U, the gap in r²SCAN+rVV10 of a compound with moments on an open d shell can be several times too narrow.", "r²SCAN+rVV10 can choose the wrong magnetic order, or give one to a crystal that really has none."], "caution": "The crystal's structure or ground state is in some doubt; see the notes after the results.", "structure": {"cell": {"a": 13.096, "b": 8.241, "c": 17.796, "beta": 102.35}, "sites": [["Cs", "4e", 0, 0.0938, 0.25], ["Cs", "8f", 0.0653, 0.2451, 0.9975], ["Cs", "8f", 0.1617, 0.4366, 0.7179], ["V", "8f", 0.23, 0.3457, 0.4327], ["S", "8f", 0.0733, 0.4246, 0.3735], ["S", "8f", 0.1515, 0.0673, 0.6301], ["S", "8f", 0.2308, 0.07, 0.443]], "relaxed_in": "r²SCAN+rVV10", "starting_structure": "a guess, made by putting other elements into another crystal's structure, and relaxing or resizing it with learned potentials"}, "ground_state": {"method": "r²SCAN+rVV10", "program": "dft", "energy_above_hull_meV_per_atom": 1, "magnetic_order": "antiferromagnetic", "kind_of_order_is_decided_in_this_method": false}, "notes_on_the_results": {"notes": ["Like atoms have unlike moments in this crystal, so its orders don't differ by their spins' directions alone.", "The remaining notes are on the crystal's structure and ground state.", "The magnetic order is undecided, since the lowest states are too close to rank with confidence.", "In its magnetic order, a distortion shifts atoms by up to 0.06 Å, which is averaged out in the structure that is given."]}}